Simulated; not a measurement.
{"formula": "La6InGe2S14", "space_group": "P3", "property": "orbital make-up of the electronic states", "method": {"name": "r²SCAN, with Löwdin's projections of the states", "program": "our DFT code", "known_error": "In our tests on 61 crystals, our DFT code and VASP agreed within 0.05 eV on a centre and 1 point on a share nine times in ten, but another choice of orbitals often changes a share by 10 to 60% of itself, and typically moves a centre by 0.1 eV, or by 0.3 for an early metal's d and 0.7 for a metal's p."}, "notes": ["Our DFT code projects the states on free atoms' orbitals, made orthogonal by Löwdin's method, and our own script averages over energy, so counts and shares are approximate.", "A shell's centre is the mean energy of the middle 80% of its filled states, over all its element's atoms, and its marks are the means around their 10% and 90% points. Its count includes its share of the bonds, so a formally empty shell has one too.", "Energies are from the Fermi level, and states are counted down to −12 eV, or −17 for La 5d, In 5s, In 5p, Ge 4s, Ge 4p and S 3p. A shell may have gaps between its marks, so its centre is a mean and needn't be a level. Weight in a distant band can pull a mark far out, and the centre too.", "Densities of states are of both spins, and are converged to about 5%, except beside narrow peaks and in dips. Those at the Fermi level are averaged over about 0.1 eV, so beside a steep edge they take in its tail.", "The rest of the states lies in shells that aren't named, such as most elements' outer s, or in no orbital, as between the atoms. Most metals' empty p shells aren't projected on, so their neighbours' counts and shares take in part of that weight.", "The d shell of La is wide enough to take in part of the neighbours' states, so its weight in the filled states and at the Fermi level can be too high.", "The f shell of La is empty in the free atom, so its count is mixed in from other states, and its weight in the filled states and at the Fermi level depends much on the projection.", "These states are calculated without spin–orbit coupling, which would split In 5p."], "caution": "The crystal's structure or ground state is in some doubt; see the notes after the results.", "structure": {"cell": {"a": 10.357, "c": 5.97}, "sites": [["La", "3d", 0.1343, 0.3678, 0], ["La", "3d", 0.3624, 0.2324, 0.4851], ["In", "1a", 0, 0, 0.7668], ["Ge", "1b", "1/3", "2/3", 0.4248], ["Ge", "1c", "2/3", "1/3", 0.902], ["S", "1b", "1/3", "2/3", 0.8075], ["S", "1c", "2/3", "1/3", 0.2707], ["S", "3d", 0.0906, 0.2472, 0.5286], ["S", "3d", 0.1004, 0.5834, 0.2665], ["S", "3d", 0.2474, 0.1585, 1.0004], ["S", "3d", 0.5225, 0.1081, 0.7548]], "relaxed_in": "r²SCAN", "starting_structure": "a guess, made by putting other elements into another crystal's structure, and relaxing or resizing it with learned potentials"}, "values": {"filled_shells": {"La 5d": {"electrons_per_atom": 1.7, "centre_eV": null, "lower_mark_eV": null, "upper_mark_eV": -3.2}, "La 4f": {"electrons_per_atom": 0.2, "centre_eV": -3.5, "lower_mark_eV": -5.1, "upper_mark_eV": -1.7}, "In 5s": {"electrons_per_atom": 0.9, "centre_eV": -8.12, "lower_mark_eV": -14.1, "upper_mark_eV": -5.4}, "In 5p": {"electrons_per_atom": 1.4, "centre_eV": null, "lower_mark_eV": null, "upper_mark_eV": -4.1}, "Ge 4s": {"electrons_per_atom": 1.3, "centre_eV": -10.92, "lower_mark_eV": -15.8, "upper_mark_eV": -3.6}, "Ge 4p": {"electrons_per_atom": 2.1, "centre_eV": null, "lower_mark_eV": null, "upper_mark_eV": -4.6}, "S 3p": {"electrons_per_atom": 4.6, "centre_eV": -4.17, "lower_mark_eV": -6.2, "upper_mark_eV": -2.9}}, "states_at_the_fermi_level_per_eV_per_atom": 0.17, "mean_states_per_eV_per_atom_in_ranges_from_the_fermi_level": {"−1.5 to 0 eV": 0.029, "−0.3 to 0 eV": 0.14, "0 to 0.3 eV": 0.21, "0 to 1.5 eV": 1.93}, "shares_at_the_fermi_level_percent": {"S 3p": 34, "Ge 4s": 24, "La 5d": 21, "La 4f": 11, "In 5s": 2, "the rest": 8}, "states_at_the_fermi_level_per_eV_per_atom_of_its_element": {"La 5d": 0.14, "La 4f": 0.071, "In 5s": 0.087, "In 5p": 0.007, "Ge 4s": 0.47, "Ge 4p": 0.008, "S 3p": 0.097}}, "ground_state": {"method": "r²SCAN", "program": "our DFT code", "energy_above_hull_meV_per_atom": 42, "magnetic_order": "none"}, "notes_on_the_results": {"notes": ["Part of La 5d lies far down, among the s bands, which pull its lower mark down to −13.5 eV, and can pull its centre too, which comes out at −5.42 eV, so neither is given as a value.", "Part of In 5p lies far down, among the s bands, which pull its lower mark down to −13.8 eV, and can pull its centre too, which comes out at −7.68 eV, so neither is given as a value.", "Part of Ge 4p lies far down, among the s bands, which pull its lower mark down to −14.3 eV, and can pull its centre too, which comes out at −7.93 eV, so neither is given as a value.", "Within 1.5 eV of the Fermi level the density of states, per eV and atom and averaged over about 0.1 eV, is highest (7.64) at +1.40 eV. Unaveraged, it is under 0.002, as in a gap or a very light band, from about −2.32 to −0.22 eV.", "The remaining notes are on the crystal's structure and ground state.", "The ground state's Fermi level lies about 0.2 eV above a gap of about 2.1 eV, with 1 electron between them for every 23 atoms. A functional without exact exchange, or a high symmetry, can spread out a carrier that the real crystal traps."]}, "run_times": {"this_property": ["Our DFT code, r²SCAN single point with density of states (23 atoms, 96 k-points, 704-point k-mesh for the density of states): 2.2 min on 16 vCPUs (AMD EPYC)."]}}